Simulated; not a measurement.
{"material": "P6₃/mmc GaSe(0001) on Cmce P(010)", "family": "junctions of semiconductors and insulators", "design": {"substrate": "P", "film": "GaSe P6_3/mmc", "fit": 1}, "method": "One abrupt interface between two stoichiometric slabs in vacuum, at 0 K, with the film strained to the substrate. Indices are on the axes of each space group's standard setting. Each crystal was relaxed beforehand in r²SCAN+rVV10 in VASP. The learned potential PET-MAD ranked its faces and endings, and with D3 chose the arrangement, and but for magnetic metals and some other magnets set the film's thinning and inner displacements and each slab's far face, which DFT holds as they are. r²SCAN+rVV10 in our DFT code (PAW, 480 eV, dipole correction) relaxed up to 6 Å on each side of the interface, and the same atoms of each slab alone, for up to three pairs of endings. The values are those of the pair with the highest work of separation less the cost of its two cuts, which is the potential's less what the bare slabs gain in DFT. Band edges are those of the unstrained bulk crystals in HSE06, plus any spin–orbit shift from r²SCAN in VASP, lined up by the atoms' potentials in each slab's middle, and followed to the interface along any field there.", "check_against_measurements": {"summary": "The valence offsets were compared with published measurements on 103 pairs, whatever face was measured, and the conduction offsets on 40, many of them derived from measured gaps. They were 0.91 and 0.93 eV off (root mean square). Half of the valence offsets were within 0.38 eV, but 19 missed by over 1 eV, and the worst by 3.9 eV. Sorted afterwards, those with a face that is said to be made neutral by a partly filled plane, or with a warning of a field, did no better than predicting no change, and those with a gap of over 6 eV were about 1.2 eV off. The work and the dipole are unchecked. About a fifth of the library was added after this comparison: most of its magnets, ordered alloys and semimetals, every crystal of over 24 atoms, and those with Pr, Nd or a noble gas.", "properties": {"valence offset": {"bar": "missed, with a mean error in a change of 0.92 eV, against a bar of 0.35 and 1.76 for predicting no change", "least_change_taken_as_resolved": "0.95 eV"}, "conduction offset": {"bar": "missed, with a mean error in a change of 0.70 eV, against a bar of 0.35 and 1.42 for predicting no change", "least_change_taken_as_resolved": "0.95 eV"}}}, "known_limit": "Our DFT code often warns that a k-mesh, which is shifted off Γ, lacks the crystal's symmetry. For 107 bulk crystals with that warning, the HSE06 gaps were within 0.1 eV of VASP's. Its effect on the slabs is untested.", "warnings": ["Nothing tests how far the two crystals would react in time, or whether this interface could be grown. Other faces, endings or oxygen contents can give very different values."], "caution": "Some of these results are doubtful; see the notes after them.", "substrate": {"formula": "P", "space_group": "Cmce", "lattice_lengths_A": [3.287, 10.659, 4.484], "face": "(010)", "cells_in_the_ending": 1, "outer_planes_before_relaxing": "P₂, P₂ at 2.1 Å", "hse06_gap_eV": 0.39, "r2scan_rvv10_gap_without_spin_orbit_coupling_eV": 0.01, "spin_orbit_coupling_included": false, "bare_ionisation_energy_eV": 4.66, "bare_electron_affinity_eV": 4.27}, "film": {"formula": "GaSe", "space_group": "P6_3/mmc", "lattice_lengths_A": [3.757, 3.757, 16.024], "face": "(0001)", "cells_in_the_ending": 1, "outer_planes_before_relaxing": "Se, Ga at 1.2 Å", "on_the_relaxed_bare_face": "each element's outermost atom lies at a depth of 0.0 Å for Se and 1.2 Å for Ga", "note": "The lattice lengths are the unstrained crystal's, and the bare levels the strained film's.", "hse06_gap_eV": 1.79, "r2scan_rvv10_gap_without_spin_orbit_coupling_eV": 1.41, "spin_orbit_coupling_included": true, "bare_ionisation_energy_eV": 5.39, "bare_electron_affinity_eV": 3.6}, "fit": "5 cells of GaSe(0001) on 4 of P(010), with [1-100] along [100], in 59.0 Å² and 140 atoms; the film is strained by +1.0% and −4.5% in the plane and +1.1% along its normal", "values": {"valence_offset_eV": -0.84, "conduction_offset_eV": 0.56, "work_of_separation_J_per_m2": 0.29, "shortest_distance_across_A": 3.55, "interface_dipole_eV": -0.11, "alignment": "straddling (type I), with the lower conduction edge in P and the higher valence edge in P"}, "standard_errors": {}, "definitions": {"valence_offset_eV": "The film's valence edge less the substrate's.", "conduction_offset_eV": "The film's conduction edge less the substrate's.", "work_of_separation_J_per_m2": "The energy to part the interface into two relaxed slabs, with the film still strained.", "shortest_distance_across_A": "The shortest distance between an atom of the substrate and one of the film.", "interface_dipole_eV": "How far joining raises the film's levels against the substrate's, from where a common vacuum level puts them."}, "search": ["the learned potential PET-MAD, with D3's dispersion, relaxed 32 placings, and has a work of separation of 0.28 J/m² for this one", "P ends, before relaxing and in one cell of its face, in P₂, P₂ at 2.1 Å", "GaSe ends, before relaxing and in one cell of its face, in Se, Ga at 1.2 Å"], "other_endings": [], "bonding": "shortest distance across 3.55 Å (Se–P, the film's atom first); contacts within 1.17 times their covalent radii and 0.7 Å of both atoms' shortest: none", "structure": {"cell_A": [[-6.574, 0.0, 0.0], [-3.287, -8.967, 0.0], [0.0, 0.0, 61.44]], "symbols": "P P P P P P P P P P P P P P P P P P P P P P P P P P P P P P P P P P P P P P P P P P P P P P P P P P P P P P P P P P P P P P P P P P P P P P P P P P P P P P P P Se Ga Ga Se Se Ga Ga Se Se Ga Ga Se Se Ga Ga Se Se Ga Ga Se Se Ga Ga Se Se Ga Ga Se Se Ga Ga Se Se Ga Ga Se Se Ga Ga Se Se Ga Ga Se Se Ga Ga Se Se Ga Ga Se Se Ga Ga Se Se Ga Ga Se", "substrate_atoms": 80, "positions_from_the_learned_potential_A": [[-4.94, -2.59, 6.8], [-6.58, -4.05, 6.79], [-4.94, -1.81, 8.89], [-6.58, -0.35, 8.88], [-6.57, -2.63, 12.1], [-4.93, -4.1, 12.1], [-6.57, -1.85, 14.22], [-4.93, -0.39, 14.22], [-4.93, -2.63, 17.43], [-6.57, -4.1, 17.43], [-4.93, -1.85, 19.55], [-6.57, -0.39, 19.55], [-6.57, -2.63, 22.76], [-4.93, -4.1, 22.76], [-6.57, -1.85, 24.87], [-4.93, -0.39, 24.87], [-4.92, -2.67, 28.08], [-6.56, -4.13, 28.1], [-4.91, -1.9, 30.18], [-6.55, -0.43, 30.17], [-1.65, -2.59, 6.8], [-3.3, -4.05, 6.79], [-1.65, -1.81, 8.89], [-3.3, -0.35, 8.88], [-3.29, -2.63, 12.1], [-1.64, -4.1, 12.1], [-3.29, -1.85, 14.22], [-1.64, -0.39, 14.22], [-1.64, -2.63, 17.43], [-3.29, -4.1, 17.43], [-1.64, -1.85, 19.55], [-3.29, -0.39, 19.55], [-3.29, -2.63, 22.76], [-1.64, -4.1, 22.76], [-3.29, -1.85, 24.87], [-1.64, -0.39, 24.87], [-1.63, -2.67, 28.08], [-3.27, -4.13, 28.05], [-1.64, -1.89, 30.18], [-3.28, -0.42, 30.17], [-4.94, -7.07, 6.8], [-6.58, -8.53, 6.79], [-4.94, -6.29, 8.89], [-6.58, -4.83, 8.88], [-6.57, -7.11, 12.1], [-4.93, -8.58, 12.1], [-6.57, -6.34, 14.22], [-4.93, -4.87, 14.22], [-4.93, -7.11, 17.43], [-6.57, -8.58, 17.43], [-4.93, -6.34, 19.55], [-6.57, -4.87, 19.55], [-6.57, -7.11, 22.76], [-4.93, -8.58, 22.76], [-6.57, -6.34, 24.87], [-4.93, -4.87, 24.87], [-4.92, -7.15, 28.1], [-6.56, -8.62, 28.07], [-4.91, -6.37, 30.19], [-6.56, -4.91, 30.19], [-8.23, -7.07, 6.8], [-3.3, -8.53, 6.79], [-8.23, -6.29, 8.89], [-3.3, -4.83, 8.88], [-3.29, -7.11, 12.1], [-8.22, -8.58, 12.1], [-3.29, -6.34, 14.22], [-8.22, -4.87, 14.22], [-8.22, -7.11, 17.43], [-3.29, -8.58, 17.43], [-8.22, -6.34, 19.55], [-3.29, -4.87, 19.55], [-3.29, -7.11, 22.76], [-8.22, -8.58, 22.76], [-3.29, -6.34, 24.87], [-8.22, -4.87, 24.87], [-8.2, -7.15, 28.07], [-3.27, -8.62, 28.08], [-8.21, -6.38, 30.16], [-3.27, -4.9, 30.14], [-3.87, -8.24, 54.65], [-6.03, -1.07, 53.46], [-6.02, -1.07, 51.02], [-3.86, -8.24, 49.84], [-6.01, -1.07, 46.54], [-3.85, -8.24, 45.36], [-3.85, -8.24, 42.92], [-6.01, -1.06, 41.74], [-3.87, -8.24, 38.44], [-6.02, -1.07, 37.26], [-6.04, -1.07, 34.82], [-3.87, -8.24, 33.63], [-3.87, -1.07, 54.65], [-2.74, -2.86, 53.46], [-2.73, -2.86, 51.02], [-3.86, -1.07, 49.84], [-2.72, -2.86, 46.54], [-3.85, -1.07, 45.36], [-3.85, -1.06, 42.92], [-2.72, -2.86, 41.74], [-3.87, -1.07, 38.44], [-2.73, -2.86, 37.26], [-2.73, -2.86, 34.82], [-3.87, -1.07, 33.66], [-3.87, -4.65, 54.65], [-2.74, -6.45, 53.46], [-2.73, -6.45, 51.02], [-3.86, -4.65, 49.84], [-2.72, -6.45, 46.54], [-3.85, -4.65, 45.36], [-3.85, -4.65, 42.92], [-2.72, -6.44, 41.74], [-3.87, -4.65, 38.44], [-2.74, -6.45, 37.26], [-2.74, -6.45, 34.82], [-3.88, -4.65, 33.65], [-7.16, -2.86, 54.65], [-6.03, -4.65, 53.46], [-6.02, -4.65, 51.02], [-7.15, -2.86, 49.84], [-6.01, -4.65, 46.54], [-7.14, -2.86, 45.36], [-7.14, -2.86, 42.92], [-6.01, -4.65, 41.74], [-7.15, -2.86, 38.44], [-6.02, -4.66, 37.26], [-6.03, -4.65, 34.83], [-7.15, -2.87, 33.63], [-7.16, -6.45, 54.65], [-6.03, -8.24, 53.46], [-6.02, -8.24, 51.02], [-7.15, -6.45, 49.84], [-6.01, -8.24, 46.54], [-7.14, -6.45, 45.36], [-7.14, -6.44, 42.92], [-6.01, -8.24, 41.74], [-7.15, -6.45, 38.44], [-6.02, -8.24, 37.26], [-6.02, -8.24, 34.83], [-7.15, -6.45, 33.64]], "relaxed_positions_A": [[-4.94, -2.59, 6.8], [-6.58, -4.05, 6.79], [-4.94, -1.81, 8.89], [-6.58, -0.35, 8.88], [-6.57, -2.63, 12.1], [-4.93, -4.1, 12.1], [-6.57, -1.85, 14.22], [-4.93, -0.39, 14.22], [-4.93, -2.63, 17.43], [-6.57, -4.1, 17.43], [-4.93, -1.85, 19.55], [-6.57, -0.39, 19.55], [-6.57, -2.63, 22.76], [-4.93, -4.1, 22.76], [-6.57, -1.85, 24.87], [-4.93, -0.39, 24.87], [-4.92, -2.66, 28.08], [-6.56, -4.14, 28.1], [-4.91, -1.9, 30.2], [-6.56, -0.43, 30.19], [-1.65, -2.59, 6.8], [-3.3, -4.05, 6.79], [-1.65, -1.81, 8.89], [-3.3, -0.35, 8.88], [-3.29, -2.63, 12.1], [-1.64, -4.1, 12.1], [-3.29, -1.85, 14.22], [-1.64, -0.39, 14.22], [-1.64, -2.63, 17.43], [-3.29, -4.1, 17.43], [-1.64, -1.85, 19.55], [-3.29, -0.39, 19.55], [-3.29, -2.63, 22.76], [-1.64, -4.1, 22.76], [-3.29, -1.85, 24.87], [-1.64, -0.39, 24.87], [-1.63, -2.66, 28.08], [-3.28, -4.14, 28.05], [-1.64, -1.89, 30.2], [-3.28, -0.41, 30.19], [-4.94, -7.07, 6.8], [-6.58, -8.53, 6.79], [-4.94, -6.29, 8.89], [-6.58, -4.83, 8.88], [-6.57, -7.11, 12.1], [-4.93, -8.58, 12.1], [-6.57, -6.34, 14.22], [-4.93, -4.87, 14.22], [-4.93, -7.11, 17.43], [-6.57, -8.58, 17.43], [-4.93, -6.34, 19.55], [-6.57, -4.87, 19.55], [-6.57, -7.11, 22.76], [-4.93, -8.58, 22.76], [-6.57, -6.34, 24.87], [-4.93, -4.87, 24.87], [-4.92, -7.15, 28.09], [-6.56, -8.62, 28.08], [-4.91, -6.37, 30.21], [-6.57, -4.91, 30.22], [-8.23, -7.07, 6.8], [-3.3, -8.53, 6.79], [-8.23, -6.29, 8.89], [-3.3, -4.83, 8.88], [-3.29, -7.11, 12.1], [-8.22, -8.58, 12.1], [-3.29, -6.34, 14.22], [-8.22, -4.87, 14.22], [-8.22, -7.11, 17.43], [-3.29, -8.58, 17.43], [-8.22, -6.34, 19.55], [-3.29, -4.87, 19.55], [-3.29, -7.11, 22.76], [-8.22, -8.58, 22.76], [-3.29, -6.34, 24.87], [-8.22, -4.87, 24.87], [-8.21, -7.14, 28.07], [-3.28, -8.62, 28.08], [-8.22, -6.38, 30.19], [-3.27, -4.9, 30.17], [-3.87, -8.24, 54.66], [-6.03, -1.07, 53.47], [-6.02, -1.07, 51.04], [-3.87, -8.24, 49.85], [-6.01, -1.07, 46.56], [-3.85, -8.24, 45.37], [-3.85, -8.24, 42.94], [-6.01, -1.06, 41.75], [-3.87, -8.24, 38.46], [-6.02, -1.07, 37.27], [-6.03, -1.07, 34.84], [-3.87, -8.24, 33.65], [-3.87, -1.07, 54.66], [-2.74, -2.86, 53.47], [-2.73, -2.86, 51.04], [-3.87, -1.07, 49.85], [-2.72, -2.86, 46.56], [-3.85, -1.07, 45.37], [-3.85, -1.06, 42.94], [-2.72, -2.86, 41.75], [-3.87, -1.07, 38.46], [-2.73, -2.86, 37.27], [-2.73, -2.86, 34.84], [-3.87, -1.07, 33.67], [-3.87, -4.65, 54.66], [-2.74, -6.45, 53.47], [-2.73, -6.45, 51.04], [-3.87, -4.65, 49.85], [-2.72, -6.45, 46.56], [-3.85, -4.65, 45.37], [-3.85, -4.65, 42.94], [-2.72, -6.44, 41.75], [-3.87, -4.66, 38.46], [-2.74, -6.45, 37.27], [-2.74, -6.45, 34.84], [-3.88, -4.65, 33.66], [-7.16, -2.86, 54.66], [-6.03, -4.65, 53.47], [-6.02, -4.65, 51.04], [-7.15, -2.86, 49.85], [-6.01, -4.65, 46.56], [-7.14, -2.86, 45.37], [-7.14, -2.86, 42.94], [-6.01, -4.65, 41.75], [-7.16, -2.86, 38.46], [-6.02, -4.65, 37.27], [-6.03, -4.65, 34.85], [-7.15, -2.86, 33.64], [-7.16, -6.45, 54.66], [-6.03, -8.24, 53.47], [-6.02, -8.24, 51.04], [-7.15, -6.45, 49.85], [-6.01, -8.24, 46.56], [-7.14, -6.45, 45.37], [-7.14, -6.44, 42.94], [-6.01, -8.24, 41.75], [-7.16, -6.45, 38.46], [-6.02, -8.24, 37.27], [-6.02, -8.24, 34.84], [-7.15, -6.45, 33.66]], "largest_force_eV_per_A": 0.037}, "notes_on_the_results": {"warnings": ["r²SCAN all but closes P's gap, so its edges are less sure."]}, "run_times": ["structure search with the learned potential PET-MAD and D3 (140 atoms): 232 s on 16 vCPUs (AMD EPYC).", "r²SCAN+rVV10 potentials and edges of a bulk crystal in our DFT code, 2 runs (4 to 8 atoms): 6 to 7 s each on 16 vCPUs (AMD EPYC, Intel Xeon).", "HSE06 band edges of a bulk crystal in our DFT code, 2 runs (4 to 8 atoms): 7 s each on 16 vCPUs (AMD EPYC).", "r²SCAN+rVV10 relaxation of a slab in our DFT code, 3 runs (60 to 140 atoms): 66 to 436 s each on 16 vCPUs (Intel Xeon).", "r²SCAN+rVV10 single point of a slab in our DFT code, 3 runs (60 to 140 atoms): 56 to 246 s each on 16 vCPUs (Intel Xeon)."]}